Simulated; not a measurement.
{"reaction": "ZrH3Cl + H2 → ZrH4 + HCl", "what": "Hydrogenolysis in the gas: one H of H2 takes the place of Cl on Zr, and that leaves with the other.", "about": "One reaction of two uncharged molecules in the gas. The first is a precursor for atomic layer or chemical vapour deposition, a fragment of one or the product of its earlier exchanges, and the other a co-reactant, etchant, by-product or radical that it may meet. Such reactions run where doses overlap, and are only analogues of those on a surface. The reaction was listed by rule, so the same pair may react faster in another way, and its molecules may never have been made. Each is taken as a monomer, though some, such as BH3 and many of Al's, dimerise. Formulas show which atoms are joined, and no multiple bonds.", "method": {"program": "PySCF 2.15.1, in Gaussian basis sets with density fitting. Elements beyond Kr have scalar-relativistic core potentials, and lighter ones no relativity.", "search": "The learned potential OrbMol-v2 searched each molecule's shapes, conformers and spins. It sought the path from random guesses with the bonds half made, and by drawing the free molecules together, and followed each saddle down on both sides. Isomers of one complex are taken to interconvert freely.", "structures": "The lowest few forms of each molecule and the lowest path's saddles were relaxed in ωB97X-D3(BJ), in def2-TZVP with def2-SVP on C and H. So were that path's intermediates, and the reactants' complex and the deepest one where the potential binds them by over 34 kJ/mol, in one whole spin. That functional also gave the harmonic vibrations (by finite differences), the dipoles, the Mayer bond orders and the Hirshfeld charges, whose free atoms are spherical, spin-restricted Hartree–Fock ones.", "energies": "Single points on those structures in def2-TZVPD, with no counterpoise correction. ωB97M-V is the main method, and each molecule has the spin that is lowest in it. Open shells are unrestricted, and so is a singlet saddle, pair's complex or molecule with a partly filled d shell, where ωB97X-D3(BJ) finds that lower. Those states were tested for stability only in that functional, from which the others start. The d⁰ molecules of Cr, Ru and Os were tested too, unless a doubt says otherwise, but are taken as open shells only where all four functionals prefer that by 8 kJ/mol or more, since exact exchange favours it. Other singlet molecules are restricted and untested. r²SCAN has no exact exchange, and usually puts barriers too low. Spin–orbit coupling is left out, but for the levels of free O, OH and halogen atoms, which are from separate first-order PBE0 runs in our DFT code.", "CCSD(T)": "On restricted Hartree–Fock orbitals with a frozen core, in def2-TZVPP, plus MP2's change on going to def2-QZVPP. It isn't extrapolated to a complete basis. Transition metals' outer s and p shells, and the d shells of Ga to Br and In to I, are correlated in these valence bases with no counterpoise correction, which overbinds their saddles and complexes (by up to 26 kJ/mol, or 39%, in a few tests in MP2).", "thermal_terms": "Ideal gases at 1 bar, of rigid rotors with unscaled harmonic vibrations, each in one conformer. The entropy of modes under about 100 cm⁻¹ is damped by Grimme's formula. All the methods share these terms.", "rates": "Transition-state theory from the free reactants over each saddle, with Eckart's tunnelling. That is in series with their meeting, as hard spheres 5 Å across, and with the products' parting, by detailed balance with such a meeting (or for a single product, with its falling apart at kT/h). They're forward rates, in the limit of high pressure, with any complex in a steady state. An error of 10 kJ/mol changes one eightfold at 300 °C. The shared entropies' error can be tenfold too, and isn't in the spread."}, "known_errors": ["Against measurements on small molecules, ωB97M-V missed three of our five marks. Its reaction enthalpies are off by 7 kJ/mol on average (8%) in 27 cases with no transition metal, which passed, and by 20 (24%) in 14 with one, which missed. Its 16 rates of abstraction are off threefold on average, which passed. Its 12 other rates are off twentyfold, and their changes between like cases by 106%, which missed. The worst are its only two of transition metals: Ti(NMe2)4 with NH3 is ten million times too slow, for no known reason, and Fe(CO)4 with H2, which changes spin, 20,000 times too fast. Its 20 activation energies are off by 7 kJ/mol (42%), which missed. In that order CCSD(T), which lacks that Ti case, is off by 6%, 16%, elevenfold, eightfold and 21%. Four more cases have no calculated rate. Nearly all the rates are of silanes and germanes, and none is of Mo, W, Ru, Rh or Ir, nor of an exchange between centres, a silylation, an addition to an oxo or a transfer of O.", "In 47 random cases with a rate, most of them small, a separate search from other random starts gave one over ten times higher in 1 (2%), by 300,000 times, and over ten times lower in 2.", "DFT refines only the potential's lowest saddle for a stage, unless that fails. "], "molecules": {"ZrH3Cl": {"spin": "singlet", "reacting_bonds": ["Zr–Cl 2.31 Å, order 1.12"], "charges_e": ["Zr +0.70"], "dipole_D": 0.73, "symmetry_number": 3}, "H2": {"spin": "singlet", "reacting_bonds": ["H–H 0.76 Å, order 1.00"], "dipole_D": 0.0, "symmetry_number": 2}, "ZrH4": {"spin": "singlet", "reacting_bonds": ["Zr–H 1.85 Å, order 0.96"], "charges_e": ["Zr +0.73"], "dipole_D": 0.0, "symmetry_number": 12}, "HCl": {"spin": "singlet", "reacting_bonds": ["H–Cl 1.28 Å, order 0.99"], "dipole_D": 1.26, "symmetry_number": 1}}, "reaction_enthalpy_at_298_K_kJ_mol": {"ωB97M-V": 209.4, "PW6B95-D3(BJ)": 215.5, "PBE0-D3(BJ)": 211.3, "r²SCAN-D4": 222.5, "CCSD(T)": 217.0, "range": "13.1 kJ/mol, 6% of their mean size", "signs": "agree"}, "of_which_zero_point_kJ_mol": 1.3, "reaction_entropy_at_298_K_J_mol_K": 8.8, "ωB97M-V_reaction_free_energy_at_1_bar_kJ_mol": {"100 °C": 206.2, "200 °C": 205.6, "300 °C": 205.2, "400 °C": 204.9}, "paths": [{"whole_spin": "singlet", "tries": 64, "path": "The lowest found. A lower one may exist.", "stages": [{"no_barrier": "On the potential the free products can fall together into the reactants' complex with no barrier. ωB97X-D3(BJ) single points at 20 places on that approach, from +1 to -247 kJ/mol over those molecules in their lowest spins, show none over 4 kJ/mol, though one between two of them wouldn't show, and that functional and basis tend to bind more than ωB97M-V does."}]}], "rates": {"no_saddle": "The methods enter only by the reaction's free energy, so their agreement says nothing of the rate's error.", "°C": [100, 200, 300, 400], "log10_rate_constant_cm3_per_molecule_and_s": {"ωB97M-V": [-38.2, -32.0, -28.0, -25.1], "PW6B95-D3(BJ)": [-39.1, -32.7, -28.5, -25.6], "PBE0-D3(BJ)": [-38.5, -32.2, -28.1, -25.3], "r²SCAN-D4": [-40.1, -33.5, -29.2, -26.2], "CCSD(T)": [-39.3, -32.8, -28.7, -25.7], "range": [1.9, 1.5, 1.2, 1.1]}, "ωB97M-V_log10_chance_per_collision": [-29.4, -23.3, -19.3, -16.5], "ωB97M-V_limited_at_300_°C_by": "the products' parting, so this is only a ceiling, and the need to line up can make the real rate far lower"}, "run_times": ["search over shapes, conformers and spins, with the learned potential OrbMol-v2, 4 runs (2 to 5 atoms): 9 to 12 s each on 4 vCPUs (AMD EPYC, Intel Xeon).", "ωB97X-D3(BJ) relaxations and vibrations, and single points in four functionals, in PySCF, 4 runs (2 to 5 atoms): 8 to 47 s each on 4 vCPUs (AMD EPYC, Intel Xeon).", "search for a reaction's path, with the learned potential OrbMol-v2 (7 atoms): 83 s on 16 vCPUs (Intel Xeon).", "ωB97X-D3(BJ) single points along a path, in PySCF (7 atoms): 49 s on 4 vCPUs (AMD EPYC).", "CCSD(T) in a triple-zeta basis, and MP2 in that and a quadruple-zeta one, in PySCF, 4 runs (2 to 5 atoms): 4 to 60 s each on 4 vCPUs (AMD EPYC, Intel Xeon)."]}